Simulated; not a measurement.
{"material": "Im-3m Ta(110) on P4/nmm SrTiN₂(001)", "family": "metals on semiconductors and insulators", "design": {"substrate": "SrTiN2", "film": "Ta", "fit": 1}, "method": "One abrupt interface between two stoichiometric slabs in vacuum, at 0 K, with the film strained to the substrate. Indices are on the axes of each space group's standard setting. Each crystal was relaxed beforehand in r²SCAN+rVV10 in VASP. The learned potential PET-MAD ranked its faces and endings, and with D3 chose the arrangement, and but for magnetic metals and some other magnets set the film's thinning and inner displacements and each slab's far face, which DFT holds as they are. r²SCAN+rVV10 in our DFT code (PAW, 480 eV, dipole correction) relaxed up to 6 Å on each side of the interface, and the same atoms of each slab alone, for up to three pairs of endings. The values are those of the pair with the highest work of separation less the cost of its two cuts, which is the potential's less what the bare slabs gain in DFT. Band edges are those of the unstrained bulk crystals in HSE06, plus any spin–orbit shift from r²SCAN in VASP, lined up by the atoms' potentials in each slab's middle, and followed to the interface along any field there.", "check_against_measurements": {"summary": "The barriers were compared with published measurements on 249 pairs, whatever face was measured and with a pair's two barriers related by its measured gap, and were 0.45 eV off for electrons and 0.53 for holes (root mean square), with the largest misses on wide gaps. Their differences between two substrates under one metal beat predicting none, though for electrons only narrowly without the gaps of over 5 eV, but those between two metals on one substrate didn't: they were 0.44 eV off against 0.38, though 70% of those measured at 0.2 eV or more had the right sign. The works were compared with those of 62 pairs, mostly from liquid drops on ceramics or glass and then raised by 28% (the median by which the solid metals' calculated surface energies exceed their liquids' measured surface tensions), and were 0.76 J/m² too high on average, most of all on nitrides, SiC and diamond, and their differences were worse than predicting none (1.04 against 0.54 J/m²). The dipole is unchecked. Where two metals' barriers were calculated to differ by 0.65 eV or more, the measured difference was typically a third of that, so a ranking of metals is the calculation's, and may not hold in real contacts. The 25 electron barriers that were calculated at 0.6 eV or less, with 1.5 eV or more for holes, were 0.5 eV too low on average. About a fifth of the library was added after this comparison: most of its magnets, ordered alloys and semimetals, every crystal of over 24 atoms, and those with Pr, Nd or a noble gas. Eleven electron barriers with those metals, seven of them Cr's, were then 0.77 eV off, or 0.43 without Cr on BN, which was 2.2 eV too low. Three more were stopped unfinished.", "properties": {"electron barrier": {"bar": "missed, with an error in a change of substrate of 0.63 eV, against a bar of 0.40 and 1.31 for predicting no change", "least_change_taken_as_resolved": "0.65 eV"}, "hole barrier": {"bar": "missed, with an error in a change of substrate of 0.80 eV, against a bar of 0.40 and 1.71 for predicting no change", "least_change_taken_as_resolved": "0.8 eV"}}, "failed": {"a barrier's change between two metals on one substrate": "an error of 0.44 eV, against a bar of 0.40 and 0.38 for predicting no change", "work of separation": "an error in a change of 1.04 J/m², against a bar of 0.45 and 0.54 for predicting no change"}}, "known_limit": "Against measurements of liquid metals on crystals with a gap, this method's works of separation did worse than predicting no change. They are those of ideal, clean faces, and can be many times the measured ones, above all on diamond, SiC and nitrides.", "warnings": ["Nothing tests how far the two crystals would react in time, or whether this interface could be grown. Other faces, endings or oxygen contents can give very different values."], "caution": "Some of these results are doubtful; see the notes after them.", "substrate": {"formula": "SrTiN2", "space_group": "P4/nmm", "lattice_lengths_A": [3.877, 3.877, 7.692], "face": "(001)", "cells_in_the_ending": 1, "outer_planes_before_relaxing": "SrN, Ti at 1.9 Å, N₂ at 2.6 Å", "on_the_relaxed_bare_face": "each element's outermost atom lies at a depth of 0.0 Å for Sr, 0.1 Å for N and 1.9 Å for Ti", "hse06_gap_eV": 1.92, "r2scan_rvv10_gap_without_spin_orbit_coupling_eV": 1.15, "spin_orbit_coupling_included": true, "bare_ionisation_energy_eV": 3.2, "bare_electron_affinity_eV": 1.29}, "film": {"formula": "Ta", "space_group": "Im-3m", "lattice_lengths_A": [3.294, 3.294, 3.294], "face": "(110)", "cells_in_the_ending": 1, "outer_planes_before_relaxing": "Ta, Ta at 2.3 Å", "note": "The lattice lengths are the unstrained crystal's, and the bare levels the strained film's.", "bare_work_function_eV": 4.94}, "fit": "6 cells of Ta(110) on 3 of SrTiN₂(001), with [1-1-1] along [110], in 45.1 Å² and 102 atoms; the film is strained by +1.9% and −3.9% in the plane and +1.1% along its normal", "values": {"electron_barrier_eV": -0.08, "hole_barrier_eV": 1.99, "work_of_separation_J_per_m2": 1.89, "shortest_distance_across_A": 2.09, "interface_dipole_eV": 3.73}, "standard_errors": {"electron_barrier_eV": 0.2, "hole_barrier_eV": 0.2, "interface_dipole_eV": 0.2}, "definitions": {"electron_barrier_eV": "The substrate's conduction edge less the Fermi level.", "hole_barrier_eV": "The Fermi level less the substrate's valence edge.", "work_of_separation_J_per_m2": "The energy to part the interface into two relaxed slabs, with the film still strained.", "shortest_distance_across_A": "The shortest distance between an atom of the substrate and one of the film.", "interface_dipole_eV": "How far joining raises the film's levels against the substrate's, from where a common vacuum level puts them.", "standard_errors": "Rough allowances for tied endings, a field in a slab, charge in r²SCAN's bands or a semimetal's gap on the k-mesh. They aren't statistical, and leave out the method's own error."}, "search": ["the learned potential PET-MAD, with D3's dispersion, relaxed 32 placings, and has a work of separation of 2.00 J/m² for this one", "SrTiN₂ ends, before relaxing and in one cell of its face, in SrN, Ti at 1.9 Å, N₂ at 2.6 Å"], "other_endings": [], "bonding": "shortest distance across 2.09 Å (Ta–N, the film's atom first); contacts within 1.17 times their covalent radii and 0.7 Å of both atoms' shortest: Ta–N 6.7 per nm² at 2.09 Å, Ta–Sr 6.7 per nm² at 3.00–3.03 Å", "structure": {"cell_A": [[3.877, 3.877, 0.0], [-7.754, 3.877, 0.0], [0.0, 0.0, 46.08]], "symbols": "Sr N Ti N N Ti N Sr Sr N Ti N N Ti N Sr Sr N Ti N N Ti N Sr Sr N Ti N N Ti N Sr Sr N Ti N N Ti N Sr Sr N Ti N N Ti N Sr Sr N Ti N N Ti N Sr Sr N Ti N N Ti N Sr Sr N Ti N N Ti N Sr Ta Ta Ta Ta Ta Ta Ta Ta Ta Ta Ta Ta Ta Ta Ta Ta Ta Ta Ta Ta Ta Ta Ta Ta Ta Ta Ta Ta Ta Ta", "substrate_atoms": 72, "positions_from_the_learned_potential_A": [[-3.87, 5.82, 6.83], [-1.93, 3.88, 6.99], [-1.94, 3.88, 8.81], [-3.88, 3.88, 9.46], [-1.94, 5.82, 9.47], [-3.88, 5.82, 10.12], [-3.88, 5.82, 11.95], [-1.94, 3.88, 12.06], [-3.88, 5.82, 14.55], [-1.94, 3.88, 14.65], [-1.94, 3.88, 16.48], [-3.88, 3.88, 17.15], [-1.94, 5.82, 17.15], [-3.88, 5.82, 17.82], [-3.88, 5.82, 19.64], [-1.94, 3.88, 19.75], [-3.88, 5.82, 22.24], [-1.94, 3.88, 22.35], [-1.97, 3.85, 24.17], [-3.92, 3.83, 24.98], [-1.99, 5.78, 24.79], [-3.87, 5.82, 25.53], [-3.87, 5.82, 27.41], [-2.12, 3.69, 27.24], [0.01, 1.94, 6.83], [-5.81, 3.88, 6.99], [-5.81, 3.88, 8.81], [-0.0, 0.0, 9.46], [1.93, 1.94, 9.47], [-0.0, 1.94, 10.12], [-0.0, 1.94, 11.95], [-5.82, 3.88, 12.06], [-0.0, 1.94, 14.55], [-5.82, 3.88, 14.65], [-5.82, 3.88, 16.48], [0.0, 0.0, 17.15], [1.94, 1.94, 17.15], [-0.0, 1.94, 17.82], [-0.0, 1.94, 19.64], [-5.82, 3.88, 19.75], [-0.0, 1.94, 22.24], [-5.82, 3.88, 22.35], [-5.81, 3.88, 24.17], [0.04, 0.05, 24.98], [-5.76, 5.85, 24.79], [0.09, 2.03, 25.52], [0.23, 2.15, 27.4], [-5.81, 3.88, 27.27], [-3.87, 1.94, 6.83], [1.94, 3.88, 6.99], [1.94, 3.88, 8.81], [-0.0, 3.88, 9.46], [-1.94, 1.94, 9.47], [-3.88, 1.94, 10.12], [-0.0, 5.82, 11.95], [1.94, 3.88, 12.06], [-0.0, 5.82, 14.55], [1.94, 3.88, 14.65], [1.94, 3.88, 16.48], [-0.0, 3.88, 17.15], [-1.94, 1.94, 17.15], [-0.0, 5.82, 17.82], [-0.0, 5.82, 19.64], [1.94, 3.88, 19.75], [-0.0, 5.82, 22.24], [1.94, 3.88, 22.35], [1.97, 3.91, 24.17], [-0.0, 3.88, 24.7], [-1.94, 1.94, 25.05], [-0.09, 5.73, 25.52], [-0.22, 5.6, 27.4], [2.13, 4.06, 27.24], [0.63, 2.58, 39.25], [2.25, 2.25, 37.02], [0.64, 2.57, 34.64], [2.22, 2.24, 32.21], [0.4, 2.39, 29.46], [2.57, 4.51, 39.25], [0.31, 0.32, 37.02], [2.57, 4.51, 34.64], [0.28, 0.29, 32.31], [2.42, 4.39, 30.21], [-3.89, 5.81, 39.25], [-2.27, 5.48, 37.02], [-3.89, 5.81, 34.64], [-2.24, 5.5, 32.22], [-3.87, 5.81, 29.5], [-2.6, 3.22, 39.25], [-0.98, 2.9, 37.02], [-2.59, 3.22, 34.64], [-0.94, 2.85, 32.33], [-2.42, 3.37, 30.21], [-5.83, 3.87, 39.25], [-4.21, 3.55, 37.02], [-5.83, 3.87, 34.64], [-4.17, 3.58, 32.31], [-5.82, 3.88, 30.24], [-0.66, 5.16, 39.25], [0.96, 4.84, 37.02], [-0.66, 5.16, 34.64], [0.92, 4.89, 32.32], [-0.39, 5.36, 29.46]], "relaxed_positions_A": [[-3.87, 5.82, 6.83], [-1.93, 3.88, 6.99], [-1.94, 3.88, 8.81], [-3.88, 3.88, 9.46], [-1.94, 5.82, 9.47], [-3.88, 5.82, 10.12], [-3.88, 5.82, 11.95], [-1.94, 3.88, 12.06], [-3.88, 5.82, 14.55], [-1.94, 3.88, 14.65], [-1.94, 3.88, 16.48], [-3.88, 3.88, 17.15], [-1.94, 5.82, 17.15], [-3.88, 5.82, 17.82], [-3.88, 5.82, 19.64], [-1.94, 3.88, 19.75], [-3.88, 5.82, 22.24], [-1.94, 3.88, 22.35], [-1.96, 3.86, 24.17], [-3.9, 3.84, 24.92], [-1.97, 5.79, 24.79], [-3.88, 5.82, 25.5], [-3.88, 5.81, 27.39], [-2.08, 3.74, 27.24], [0.01, 1.94, 6.83], [-5.81, 3.88, 6.99], [-5.81, 3.88, 8.81], [-0.0, 0.0, 9.46], [1.93, 1.94, 9.47], [-0.0, 1.94, 10.12], [0.0, 1.94, 11.95], [-5.82, 3.88, 12.06], [0.0, 1.94, 14.55], [-5.82, 3.88, 14.65], [-5.82, 3.88, 16.48], [0.0, 0.0, 17.15], [1.94, 1.94, 17.15], [0.0, 1.94, 17.82], [0.0, 1.94, 19.64], [-5.82, 3.88, 19.75], [0.0, 1.94, 22.24], [-5.82, 3.88, 22.35], [-5.82, 3.88, 24.17], [0.03, 0.03, 24.92], [-5.78, 5.84, 24.79], [0.06, 2.0, 25.5], [0.17, 2.11, 27.39], [-5.82, 3.88, 27.26], [-3.87, 1.94, 6.83], [1.94, 3.88, 6.99], [1.94, 3.88, 8.81], [-0.0, 3.88, 9.46], [-1.94, 1.94, 9.47], [-3.88, 1.94, 10.12], [0.0, 5.82, 11.95], [1.94, 3.88, 12.06], [0.0, 5.82, 14.55], [1.94, 3.88, 14.65], [1.94, 3.88, 16.48], [0.0, 3.88, 17.15], [-1.94, 1.94, 17.15], [0.0, 5.82, 17.82], [0.0, 5.82, 19.64], [1.94, 3.88, 19.75], [0.0, 5.82, 22.24], [1.94, 3.88, 22.35], [1.96, 3.9, 24.17], [0.0, 3.88, 24.75], [-1.94, 1.94, 24.97], [-0.06, 5.76, 25.5], [-0.17, 5.65, 27.39], [2.08, 4.01, 27.24], [0.64, 2.58, 39.32], [2.26, 2.26, 37.09], [0.64, 2.58, 34.71], [2.22, 2.23, 32.21], [0.37, 2.33, 29.46], [2.58, 4.52, 39.32], [0.32, 0.32, 37.09], [2.58, 4.52, 34.71], [0.28, 0.29, 32.37], [2.37, 4.32, 30.24], [-3.88, 5.81, 39.32], [-2.26, 5.49, 37.09], [-3.88, 5.81, 34.71], [-2.22, 5.52, 32.21], [-3.88, 5.81, 29.47], [-2.59, 3.23, 39.32], [-0.97, 2.91, 37.09], [-2.59, 3.23, 34.71], [-0.91, 2.85, 32.35], [-2.37, 3.43, 30.24], [-5.82, 3.87, 39.32], [-4.2, 3.55, 37.09], [-5.82, 3.87, 34.71], [-4.16, 3.58, 32.37], [-5.82, 3.87, 30.27], [-0.65, 5.17, 39.32], [0.97, 4.84, 37.09], [-0.65, 5.16, 34.71], [0.9, 4.89, 32.35], [-0.36, 5.42, 29.46]], "largest_force_eV_per_A": 0.027}, "notes_on_the_results": {"warnings": ["The Fermi level has reached r²SCAN's own conduction band, whose carriers hold it back, so the barriers are less sure. The edges are read just behind the relaxed atoms.", "A negative barrier's size isn't reliable, since the edges were corrected after the charge had settled, and the k-mesh misses the band's extremum. It means that there is little or no barrier, and that the other is about the gap."]}, "run_times": ["structure search with the learned potential PET-MAD and D3 (102 atoms): 116 s on 16 vCPUs (Intel Xeon).", "r²SCAN+rVV10 potentials and edges of a bulk crystal in our DFT code (8 atoms): 14 s on 16 vCPUs (AMD EPYC).", "HSE06 band edges of a bulk crystal in our DFT code (8 atoms): 4 s on 16 vCPUs (AMD EPYC).", "r²SCAN+rVV10 relaxation of a slab in our DFT code, 3 runs (30 to 102 atoms): 37 to 237 s each on 16 vCPUs (AMD EPYC).", "r²SCAN+rVV10 single point of a slab in our DFT code, 3 runs (30 to 102 atoms): 35 to 250 s each on 16 vCPUs (AMD EPYC)."]}